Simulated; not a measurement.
{"series": "Diffusion of F along grain boundaries of Au (fcc)", "what_changes": "the boundary", "about": "These values are gathered from the members' own records, and the series may have further members that aren't given here. A pair of members is compared in the methods that have both. The methods disagree on it if two put it in opposite orders, each by more than any stated margin, and it's otherwise too close to tell if one is within that margin. Signs are counted likewise. A percentage is null where the mean size is within the margin. Agreement between methods doesn't show that they're right.", "quantities": [{"quantity": "activation energy in the easiest direction, in eV", "methods_and_checks": ["r²SCAN forms and saddles in the DFT code, from a learned potential's search, with the other methods as single points on those structures, scaled to their own lattices. They're at 0 K, with one defect in a small periodic cell. Each activation energy counts from the lowest state in its own cell, so a boundary that binds the mover can have a higher one than the crystal and still carry more. H, B, C, N and O were made to travel only as interstitials. This sort missed its lab check, of activation energies in metals. Differences between guests in one metal were off by 0.41 eV, or 148% of their measured size. Differences between metals' self-diffusion were off by 0.50 eV, or 54% of their measured size. Most guests' measurements are of the triple product, which includes segregation, and were compared with the route's top over the guest in the perfect crystal. The median of three of our higher-energy boundaries stood for a polycrystal. Each was taken in its easiest direction, though a real polycrystal needs the harder ones too."], "members": [{"member": "Σ11 (113)[1-10] symmetric tilt boundary", "r²SCAN": 0.66, "PBEsol": 0.88, "RPBE": 0.48}, {"member": "Σ5 (210)[001] symmetric tilt boundary", "r²SCAN": 0.6, "PBEsol": 0.69, "RPBE": 0.49}, {"member": "Σ5 (310)[001] symmetric tilt boundary", "r²SCAN": 0.41, "PBEsol": 0.52, "RPBE": 0.42}], "agreement": {"margin": 0.05, "all methods": {"on_each_member's_sign": {"agree": 3, "disagree": 0}, "on_each_pair's_order": {"agree": 2, "disagree": 0, "too_close_to_tell": 1}}, "PBEsol against r²SCAN": {"on_each_member's_sign": {"agree": 3, "disagree": 0}, "on_each_pair's_order": {"agree": 3, "disagree": 0}, "mean_difference": 0.14, "mean_absolute_difference_as_percent_of_the_mean_size": 25.1, "mean_absolute_difference_in_changes_between_members_as_percent_of_their_mean_size": 52.0}, "RPBE against r²SCAN": {"on_each_member's_sign": {"agree": 3, "disagree": 0}, "on_each_pair's_order": {"agree": 2, "disagree": 0, "too_close_to_tell": 1}, "mean_difference": -0.0933, "mean_absolute_difference_as_percent_of_the_mean_size": 18.0, "mean_absolute_difference_in_changes_between_members_as_percent_of_their_mean_size": 76.0}}}, {"quantity": "segregation energy of the lowest state, in eV (negative where it's bound)", "methods_and_checks": ["r²SCAN forms and saddles in the DFT code, from a learned potential's search, with the other methods as single points on those structures, scaled to their own lattices. They're at 0 K, with one defect in a small periodic cell. Each activation energy counts from the lowest state in its own cell, so a boundary that binds the mover can have a higher one than the crystal and still carry more. H, B, C, N and O were made to travel only as interstitials. This sort missed its lab check, of activation energies in metals. Differences between guests in one metal were off by 0.41 eV, or 148% of their measured size. Differences between metals' self-diffusion were off by 0.50 eV, or 54% of their measured size. Most guests' measurements are of the triple product, which includes segregation, and were compared with the route's top over the guest in the perfect crystal. The median of three of our higher-energy boundaries stood for a polycrystal. Each was taken in its easiest direction, though a real polycrystal needs the harder ones too."], "members": [{"member": "Σ11 (113)[1-10] symmetric tilt boundary", "r²SCAN": -0.12, "PBEsol": -0.15, "RPBE": -0.16}, {"member": "Σ5 (210)[001] symmetric tilt boundary", "r²SCAN": -0.34, "PBEsol": -0.46, "RPBE": -0.34}, {"member": "Σ5 (310)[001] symmetric tilt boundary", "r²SCAN": -0.25, "PBEsol": -0.38, "RPBE": -0.25}], "agreement": {"margin": 0.05, "all methods": {"on_each_member's_sign": {"agree": 3, "disagree": 0}, "on_each_pair's_order": {"agree": 3, "disagree": 0}}, "PBEsol against r²SCAN": {"on_each_member's_sign": {"agree": 3, "disagree": 0}, "on_each_pair's_order": {"agree": 3, "disagree": 0}, "mean_difference": -0.0933, "mean_absolute_difference_as_percent_of_the_mean_size": 39.4, "mean_absolute_difference_in_changes_between_members_as_percent_of_their_mean_size": 45.5}, "RPBE against r²SCAN": {"on_each_member's_sign": {"agree": 3, "disagree": 0}, "on_each_pair's_order": {"agree": 3, "disagree": 0}, "mean_difference": -0.0133, "mean_absolute_difference_as_percent_of_the_mean_size": 5.6, "mean_absolute_difference_in_changes_between_members_as_percent_of_their_mean_size": 18.2}}}, {"quantity": "activation energy in the easiest direction less the perfect crystal's, in eV", "methods_and_checks": ["r²SCAN forms and saddles in the DFT code, from a learned potential's search, with the other methods as single points on those structures, scaled to their own lattices. They're at 0 K, with one defect in a small periodic cell. Each activation energy counts from the lowest state in its own cell, so a boundary that binds the mover can have a higher one than the crystal and still carry more. H, B, C, N and O were made to travel only as interstitials. This sort missed its lab check, of activation energies in metals. Differences between guests in one metal were off by 0.41 eV, or 148% of their measured size. Differences between metals' self-diffusion were off by 0.50 eV, or 54% of their measured size. Most guests' measurements are of the triple product, which includes segregation, and were compared with the route's top over the guest in the perfect crystal. The median of three of our higher-energy boundaries stood for a polycrystal. Each was taken in its easiest direction, though a real polycrystal needs the harder ones too."], "members": [{"member": "Σ11 (113)[1-10] symmetric tilt boundary", "r²SCAN": -0.17, "PBEsol": -0.28, "RPBE": -0.13}, {"member": "Σ5 (210)[001] symmetric tilt boundary", "r²SCAN": -0.23, "PBEsol": -0.47, "RPBE": -0.12}, {"member": "Σ5 (310)[001] symmetric tilt boundary", "r²SCAN": -0.42, "PBEsol": -0.64, "RPBE": -0.19}], "agreement": {"margin": 0.05, "all methods": {"on_each_member's_sign": {"agree": 3, "disagree": 0}, "on_each_pair's_order": {"agree": 2, "disagree": 0, "too_close_to_tell": 1}}, "PBEsol against r²SCAN": {"on_each_member's_sign": {"agree": 3, "disagree": 0}, "on_each_pair's_order": {"agree": 3, "disagree": 0}, "mean_difference": -0.19, "mean_absolute_difference_as_percent_of_the_mean_size": 69.5, "mean_absolute_difference_in_changes_between_members_as_percent_of_their_mean_size": 52.0}, "RPBE against r²SCAN": {"on_each_member's_sign": {"agree": 3, "disagree": 0}, "on_each_pair's_order": {"agree": 2, "disagree": 0, "too_close_to_tell": 1}, "mean_difference": 0.127, "mean_absolute_difference_as_percent_of_the_mean_size": 46.3, "mean_absolute_difference_in_changes_between_members_as_percent_of_their_mean_size": 76.0}}}, {"quantity": "activation energy of that mover's dilute flux in the easiest direction less the perfect crystal's, in eV (with the segregation energy counted)", "methods_and_checks": ["r²SCAN forms and saddles in the DFT code, from a learned potential's search, with the other methods as single points on those structures, scaled to their own lattices. They're at 0 K, with one defect in a small periodic cell. Each activation energy counts from the lowest state in its own cell, so a boundary that binds the mover can have a higher one than the crystal and still carry more. H, B, C, N and O were made to travel only as interstitials. This sort missed its lab check, of activation energies in metals. Differences between guests in one metal were off by 0.41 eV, or 148% of their measured size. Differences between metals' self-diffusion were off by 0.50 eV, or 54% of their measured size. Most guests' measurements are of the triple product, which includes segregation, and were compared with the route's top over the guest in the perfect crystal. The median of three of our higher-energy boundaries stood for a polycrystal. Each was taken in its easiest direction, though a real polycrystal needs the harder ones too."], "members": [{"member": "Σ11 (113)[1-10] symmetric tilt boundary", "r²SCAN": -0.28, "PBEsol": -0.44, "RPBE": -0.28}, {"member": "Σ5 (210)[001] symmetric tilt boundary", "r²SCAN": -0.57, "PBEsol": -0.92, "RPBE": -0.47}, {"member": "Σ5 (310)[001] symmetric tilt boundary", "r²SCAN": -0.67, "PBEsol": -1.02, "RPBE": -0.44}], "agreement": {"margin": 0.05, "all methods": {"on_each_member's_sign": {"agree": 3, "disagree": 0}, "on_each_pair's_order": {"agree": 2, "disagree": 0, "too_close_to_tell": 1}}, "PBEsol against r²SCAN": {"on_each_member's_sign": {"agree": 3, "disagree": 0}, "on_each_pair's_order": {"agree": 3, "disagree": 0}, "mean_difference": -0.287, "mean_absolute_difference_as_percent_of_the_mean_size": 56.6, "mean_absolute_difference_in_changes_between_members_as_percent_of_their_mean_size": 48.7}, "RPBE against r²SCAN": {"on_each_member's_sign": {"agree": 3, "disagree": 0}, "on_each_pair's_order": {"agree": 2, "disagree": 0, "too_close_to_tell": 1}, "mean_difference": 0.11, "mean_absolute_difference_as_percent_of_the_mean_size": 21.7, "mean_absolute_difference_in_changes_between_members_as_percent_of_their_mean_size": 59.0}}}]}